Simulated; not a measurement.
{"series": "Adsorption of HBr on amorphous HfO₂", "what_changes": "how the surface is ended", "about": "These values are gathered from the members' own records, and the series may have further members that aren't given here. A pair of members is compared in the methods that have both. The methods disagree on it if two put it in opposite orders, each by more than any stated margin, and it's otherwise too close to tell if one is within that margin. Signs are counted likewise. A percentage is null where the mean size is within the margin. Agreement between methods doesn't show that they're right.", "quantities": [{"quantity": "adsorption energy, in eV", "methods_and_checks": ["Plane-wave PAW DFT, with one adsorbate in a periodic slab's cell. A learned potential proposed the poses, r²SCAN+rVV10 relaxed the best, and the other functionals took its lowest structure, which they relaxed again on metals and left as it was elsewhere, so another form may be lower in them. Each value is for the lowest structure found in which the adsorbate stays whole, counted from the clean slab and the free adsorbate, and is negative for binding. A member that reacted in every start, or in effect in its lowest structure, is missing. Reactions weren't searched for and no barrier was calculated, so a member with no remark on a lower product may be only metastable too. Members can also differ in their cell, as each one's coverage shows, and unlike surfaces in their slab's thickness and in how fully they're ended."], "members": [{"member": "bare amorphous HfO₂", "note": "0.8 per nm²; Br bonded to the surface's Hf at 2.93 Å; the search also met a lower product of a reaction, at -2.77 eV in r²SCAN+rVV10; its class is unchecked against measurements", "r²SCAN+rVV10": -0.61, "rev-vdW-DF2": -0.51, "RPBE-D3": -0.45, "HSE06-D3": -0.65, "ωB97M-V": -0.62}, {"member": "amorphous HfO₂ with 6.7 F per nm²", "note": "0.8 per nm²; Br bonded to the surface's Hf at 2.82 Å, hydrogen-bonded, with 1 Hf–F bond of the slab opened; counted from a metastable form of the clean slab; the search also met a lower product of a reaction, at -1.50 eV in r²SCAN+rVV10; its class is unchecked against measurements", "r²SCAN+rVV10": -0.65, "rev-vdW-DF2": -0.5, "RPBE-D3": -0.45, "HSE06-D3": -0.67, "ωB97M-V": -0.47}, {"member": "amorphous HfO₂ with 6.7 OH per nm²", "note": "0.8 per nm²; Br partly bonded to the surface's Hf at 3.46 Å, reaching below the outermost atoms; the search also met a lower product of a reaction, at -1.47 eV in r²SCAN+rVV10; its class is unchecked against measurements", "r²SCAN+rVV10": -0.44, "rev-vdW-DF2": -0.36, "RPBE-D3": -0.39, "HSE06-D3": -0.51, "ωB97M-V": -0.48}], "agreement": {"margin": 0.05, "all methods": {"on_each_member's_sign": {"agree": 3, "disagree": 0}, "on_each_pair's_order": {"agree": 1, "disagree": 0, "too_close_to_tell": 2}}, "rev-vdW-DF2 against r²SCAN+rVV10": {"on_each_member's_sign": {"agree": 3, "disagree": 0}, "on_each_pair's_order": {"agree": 2, "disagree": 0, "too_close_to_tell": 1}, "mean_difference": 0.11, "mean_absolute_difference_as_percent_of_the_mean_size": 19.4, "mean_absolute_difference_in_changes_between_members_as_percent_of_their_mean_size": 33.3}, "RPBE-D3 against r²SCAN+rVV10": {"on_each_member's_sign": {"agree": 3, "disagree": 0}, "on_each_pair's_order": {"agree": 2, "disagree": 0, "too_close_to_tell": 1}, "mean_difference": 0.137, "mean_absolute_difference_as_percent_of_the_mean_size": 24.1, "mean_absolute_difference_in_changes_between_members_as_percent_of_their_mean_size": 71.4}, "HSE06-D3 against r²SCAN+rVV10": {"on_each_member's_sign": {"agree": 3, "disagree": 0}, "on_each_pair's_order": {"agree": 2, "disagree": 0, "too_close_to_tell": 1}, "mean_difference": -0.0433, "mean_absolute_difference_as_percent_of_the_mean_size": 7.6, "mean_absolute_difference_in_changes_between_members_as_percent_of_their_mean_size": 23.8}, "ωB97M-V against r²SCAN+rVV10": {"on_each_member's_sign": {"agree": 3, "disagree": 0}, "on_each_pair's_order": {"agree": 1, "disagree": 0, "too_close_to_tell": 2}, "mean_difference": 0.0433, "mean_absolute_difference_as_percent_of_the_mean_size": 13.5, "mean_absolute_difference_in_changes_between_members_as_percent_of_their_mean_size": 104.8}}}]}